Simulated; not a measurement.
{"formula": "FrHBrCl", "space_group": "Pm", "property": "Bader charges", "method": {"name": "r²SCAN+rVV10, with Bader's analysis of the density", "program": "our DFT code", "known_error": "In our tests on over 100 crystals, our DFT code's and VASP's mean charges of an element differed by 0.01 e in the median, and by about 0.3 e at most, in perchlorates, where our DFT code's match a calculation with all the electrons."}, "notes": ["A Bader charge is not an oxidation state: in a salt it's usually smaller, and in an alloy it also counts how the atoms share the space.", "Our own script averages the atoms' charges, and gives any maximum of the density on a bond between two like atoms of a non-metal or metalloid to those atoms.", "The values leave out spin–orbit coupling.", "The remaining notes are on the crystal's structure and ground state.", "Nearly all the compounds of Fr from which the hull is built are copies of like elements' compounds, so a missing competing phase is likelier than usual.", "The gap of a halide in r²SCAN+rVV10 is typically 25 to 35% too narrow, by our tests.", "With spin–orbit coupling a gap in r²SCAN+rVV10 is usually too narrow, so it needn't be nearer the real one than the gap without."], "structure": {"cell": {"a": 5.609, "b": 4.811, "c": 5.618, "beta": 102.45}, "sites": [["Fr", "1a", 0, 0, 0], ["H", "1b", 0.2409, 0.5, 0.6788], ["Br", "1b", 0.4973, 0.5, 0.9606], ["Cl", "1b", 0.0226, 0.5, 0.496]], "relaxed_in": "r²SCAN+rVV10", "starting_structure": "a guess, made by putting other elements into another crystal's structure, with its cell estimated from like compounds, by learned potentials and a fit to DFT's volumes"}, "values": {"mean_charges_e": {"Fr": 0.88, "H": 0.37, "Br": -0.69, "Cl": -0.55}, "mean_basin_volumes_Å3": {"Fr": 43.6, "H": 3.3, "Br": 44.0, "Cl": 35.8}}, "ground_state": {"method": "r²SCAN+rVV10", "program": "our DFT code", "energy_above_hull_meV_per_atom": 28, "magnetic_order": "none"}, "notes_on_the_results": {"notes": ["The basins leave out 14% of the cell, where the density is under 0.001 electrons per bohr³."]}, "run_times": {"this_property": ["Our DFT code, r²SCAN+rVV10 single point with Bader charges (4 atoms, 280 k-points): 29 s on 4 vCPUs (Intel Xeon)."]}}